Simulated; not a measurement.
{"film": "amorphous In–Ga–Zn oxide (In:Ga:Zn = 3:2:1)", "defect": "an added O₂ molecule", "series": "O₂ molecules in amorphous In–Ga–Zn oxide (In:Ga:Zn = 3:2:1), from site to site", "method": "Plane-wave PAW DFT in our DFT code, at the one k-point (¼, ¼, ¼) and at the film's own fixed lattice. r²SCAN found the structures, with the middle of a smooth cutoff at 330 eV in the searches and then at 540 eV. HSE06, DD-PBE0 and HISS are single points at those structures, at 510 eV. DD-PBE0 has 1/ε∞ = 0.267 of exact exchange, by the film's calculated ε∞, and HISS is a double range-separated hybrid. An even number of electrons was relaxed without spin, and then tested for a lower magnetic state in r²SCAN, but not in the hybrids. \"HSE06, relaxed\" is no single point, but has each structure converged again in HSE06. At each charge DFT relaxed starting structures about the site. Where a first round of those gave a form of the wanted sort, with an even number of electrons, a learned potential proposed more. The lowest form of that sort was taken, which needn't be the lowest in the cell. Where hops were searched, it then settled, step by step, into any lower minimum that it reaches with its charge kept, either over less than 0.2 eV or, if that minimum is no hop away, by a way no higher than its lowest hop. The film wasn't annealed about it. The two added O stay bonded: as a molecule at 0, a superoxide at −1 and a peroxide at −2. Unlike other even forms, the molecule was relaxed with spin, as a triplet, and has to keep at least 1.4 of its spin of 2 on its own atoms. Two separate added O may lie lower, and so may the charge −4, as two oxide ions. The first starts lay within about 3.5 Å of the chosen O, and were followed wherever they relaxed to. No dispersion correction was added, which would lower a molecule's energy in the film. Its turning and rattling are treated as harmonic vibrations, which is crude in a wide void. A hop moves the defect by over 1.5 Å, or changes which anions are bonded to each other. It keeps its charge all the way, and in r²SCAN has a barrier back of at least 0.15 eV. Ways on which the charge leaves for a band weren't aimed at, and don't count. A hop may only cross the void that it's in, and leaving that can take several times as much, so the lowest doesn't show how mobile it is. It starts beside its cell's widest void, so the barriers to leaving that are probably higher than those between narrower places. Only the triplet's moves to other voids were aimed at, and at most sites only to those in which the molecule has at least 1.6 of its spin. That shuts out narrow voids, and any where it shares its spin with the film's O. A way counts if it keeps 1.4 at every minimum, though it may have less at a saddle. Splitting, or bonding to the film's O as a singlet, may be easier. A hop's barrier is r²SCAN's highest saddle over the start, with no zero-point energy or correction for images. Where it has several, those within 0.1 eV of that one were tested too, and some lower ones, as where its prefactor is large. Its rate adds the waiting time over any of them that lengthens the wait by a quarter or more in some method. An untested one may still be the slowest. A rate is along that one way, and counts no time in any minimum but the start. A hop's end may fall further. A single hop may be undone, so these aren't the activation energies of diffusion. Climbing-image nudged elastic bands (NEBs) ran towards the likeliest neighbouring minima. A saddle was sought at each hump, and any that converged was relaxed down both sides, until saddles, or NEBs with no hump, joined the two ends, or a few rounds had run. The lowest hops found are given, with each sort of end in turn. Rates are from harmonic transition-state theory with quantum modes and no thermal expansion, times Skodje and Truhlar's tunnelling factor for a parabolic barrier. A prefactor is one saddle's rate divided by exp(−barrier/kT), so it includes the zero-point energy, which the barrier leaves out. Every method's rate has r²SCAN's prefactor, in which any other mode within 15 cm⁻¹ of zero counts as 15. The modes are the whole cell's, at the lower cutoff. Structures and charges are r²SCAN's. A way that was still unjoined after a few rounds of NEBs was dropped, unless those put it under every joined hop, in which case more were run. In, Ga and Zn count as bonded to O, F or N within 2.65, 2.35 and 2.5 Å, and to Cl within 0.35 more. Two anions are bonded within 2.1 Å, or 2.3 with Cl. A metal's count of O leaves out an added O₂. Its bond to O is broken or made if it passes that length by 0.15 Å on both sides.", "film's_making": "The film is modelled by 8 cubic, periodic and stoichiometric cells of 174 atoms, with no surface and no hydrogen of their own. A learned potential cooled each from a melt, at 10 K/ps from 1,900 to 700 K, at no pressure. r²SCAN relaxed the cells to zero pressure, though a cube keeps a shear stress of about 1 GPa, and aged them: it put a vacancy (neutral, and +2) or a proton at each O, or a hydride beside each metal atom, relaxed, undid that and relaxed again, and kept any form that was over 0.04 eV lower with no O–O or metal–metal bond. A wider search can still find lower ones. A sputtered or ALD film isn't made so, and its structure may differ.", "known_errors": "At 14 sites of seven such defects in two compositions, r²SCAN's search was repeated with about twice the starts and paths. Two, of F and Cl in an O's place, found lower starts and hadn't ended. Of the others' 14 lowest barriers, eight stayed within 0.05 eV, and six fell, by 3 to 23%, so a lower hop is often missed. Converged again in cells four times as large, in r²SCAN at the lower cutoff, 13 barriers moved by 0.06 eV (root mean square; 4% of their mean), and one of them by about 20%. Another, which moves 26 atoms, didn't converge there. At the same structures, 94 r²SCAN barriers, none of them O₂'s, differed in VASP by 0.05 eV (root mean square; 4% of their mean), and the oxide ion's by 9%. Against the RPA at the same structures, 131 barriers of F, Cl, N₂ and the oxide ion differed by 8% in r²SCAN, 4% in HSE06, 5% in DD-PBE0 and 14% in HISS (root mean squares, over their mean of 1.3 eV). These defects' prefactors weren't tested, and nor was the harmonic approximation.", "lab_check": "We know of no measured barrier or rate that is surely this defect's, so these values are unchecked.", "cell": {"atoms": "In36 Ga24 Zn12 O102", "side_Å": 13.08, "film's_density_g/cm³": 6.15}, "site": "cell 2, site 89, an O that was chosen beside its cell's widest void", "charges": [{"charge": "0", "start": {"it_is": "a triplet O₂ molecule", "bonds": ["O–O at 1.206 Å"], "its_anions": [{"atom": "O", "its_metals_(and_how_many_O_each_has)": "none", "Bader_charge_e": -0.06, "spin": 0.93}, {"atom": "O", "its_metals_(and_how_many_O_each_has)": "none", "Bader_charge_e": -0.02, "spin": 0.96}]}, "other_charges'_lowest_forms,_with_electrons_at_the_conduction_edge": {"−1": {"away_Å": 1.3, "over_this_start,_with_that_move_but_no_barrier_eV": {"r²SCAN": 0.3, "HSE06": 0.22, "DD-PBE0": -0.15, "HISS": -0.22, "HSE06, relaxed": 0.19}}, "−2": {"away_Å": 3.5, "over_this_start,_with_that_move_but_no_barrier_eV": {"r²SCAN": 0.05, "HSE06": -0.07, "DD-PBE0": -0.81, "HISS": -0.82, "HSE06, relaxed": -0.14}}}, "search": "12 relaxations at neighbouring places, 7 NEBs and 7 saddles, some of which may be the same", "hops": [{"hop": "O₂ moves to another place", "its_move_Å": 5.42, "saddles_on_the_way": 1, "film's_change": {"furthest_move": "O by 5.75 Å", "move_over_0.5_Å": "5 O and 1 Zn", "bonds_broken": "1 Zn–O", "bonds_made": "2 Zn–O"}, "saddle": {"its_unstable_mode_moves_most": "O", "bonds": ["O–O at 1.219 Å"], "its_anions": [{"atom": "O", "its_metals_(and_how_many_O_each_has)": "none", "Bader_charge_e": -0.11, "spin": 0.88}, {"atom": "O", "its_metals_(and_how_many_O_each_has)": "none", "Bader_charge_e": -0.04, "spin": 0.92}], "atoms_within_3.5_Å_of_the_moving_O_xyz": "O 0.00 0.00 0.00; O -0.07 1.06 -0.60; Zn -1.68 -1.61 -0.94; O -2.38 -0.61 0.51; O 2.11 -1.56 -0.68; O 2.21 0.55 1.47; O -0.81 2.15 1.61; Ga 0.98 1.74 2.04; In 2.37 0.31 -1.62; O 0.59 0.17 -2.88; O -0.66 -3.08 -0.46; O -2.44 -0.34 -2.15", "imaginary_wavenumber_cm⁻¹": 57}, "end": {"it_is": "a triplet O₂ molecule", "bonds": ["O–O at 1.224 Å"], "its_anions": [{"atom": "O", "its_metals_(and_how_many_O_each_has)": "In at 2.58 Å (5 O)", "Bader_charge_e": -0.16, "spin": 0.79}, {"atom": "O", "its_metals_(and_how_many_O_each_has)": "none", "Bader_charge_e": -0.06, "spin": 0.91}]}, "end_over_the_start_eV": {"r²SCAN": 1.52, "HSE06": 1.77, "DD-PBE0": 1.78, "HISS": 1.94, "HSE06, relaxed": 1.74}, "barrier_eV": {"r²SCAN": 2.02, "HSE06": 2.13, "DD-PBE0": 2.1, "HISS": 2.09, "HSE06, relaxed": 2.12}, "barrier's_range_across_methods": {"eV": 0.11, "percent_of_their_mean": 5}, "zero-point_change_eV": 0.07, "rates": {"100 °C": {"prefactor_THz": 0.094, "log10_of_the_rate_per_second": {"r²SCAN": -16.3, "HSE06": -17.8, "DD-PBE0": -17.4, "HISS": -17.2, "HSE06, relaxed": -17.7}, "range_in_decades": 1.5}, "250 °C": {"prefactor_THz": 0.12, "log10_of_the_rate_per_second": {"r²SCAN": -8.3, "HSE06": -9.4, "DD-PBE0": -9.2, "HISS": -9.0, "HSE06, relaxed": -9.3}, "range_in_decades": 1.1}, "400 °C": {"prefactor_THz": 0.14, "log10_of_the_rate_per_second": {"r²SCAN": -4.0, "HSE06": -4.8, "DD-PBE0": -4.6, "HISS": -4.5, "HSE06, relaxed": -4.7}, "range_in_decades": 0.8}}}], "notes": ["r²SCAN's search found a way at about 1.72 eV on which its charge or spin doesn't stay in place, and which isn't counted.", "In r²SCAN, HSE06, DD-PBE0, HISS and relaxed HSE06, another charge's lowest form lies under the top of every hop that was found, so it may sooner change its charge in a film that has free electrons. Doing so in place may take more."]}], "note_on_the_runs": "A run of rough relaxations has up to four, with the time of all and the steps of the longest.", "run_times": ["rough r²SCAN relaxations of a search, in our DFT code, 3 runs (176 atoms): 1,461 to 2,657 s each on 8 vCPUs (AMD EPYC 9755, Intel Xeon).", "rough r²SCAN bands, with their saddles and descents, in our DFT code, 7 runs (176 atoms): 1,582 to 8,727 s each on 8 vCPUs (AMD EPYC, AMD EPYC 9755, Intel Xeon).", "r²SCAN saddle search and single point, in our DFT code (176 atoms): 487 s on 16 vCPUs (AMD EPYC).", "single points in HSE06, DD-PBE0, HISS, with the search for lower states, in our DFT code, 2 runs (176 atoms): 238 to 243 s each on one H100.", "HSE06 saddle search and single point, in our DFT code (176 atoms): 134 s on one H100.", "r²SCAN relaxation and single point, in our DFT code (176 atoms): 556 s on 16 vCPUs (AMD EPYC).", "HSE06 relaxation and single point, in our DFT code (176 atoms): 95 s on one H100.", "the whole cell's rough r²SCAN force constants, by finite differences, in our DFT code, 2 runs (176 atoms): 331 to 363 s each on one H100."]}